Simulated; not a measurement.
{"subject": "Diffusion of the Si interstitial along the Σ5 (310)[001] symmetric tilt boundary of NiSi2 (fluorite)", "series": ["Interstitials diffusing along the Σ5 (310)[001] symmetric tilt boundary of NiSi2 (fluorite), in which the moving element changes", "Diffusion of the Si interstitial along grain boundaries of NiSi2 (fluorite), in which the boundary changes"], "method": "Plane-wave PAW r²SCAN, at a cutoff of 480 eV, with no spin–orbit coupling, zero-point energy, tunnelling or entropy. The periodic cell has 168 sites and one defect, 10.1 Å from its images. Its size is fixed, as are the atoms at its second boundary, 12.3 Å away. The perfect crystal's cell has 96 sites, and meshes that are about as dense. A learned potential proposed the defect's forms and the hops between them, some of several atoms at once, within about 4.5 Å of the boundary. An optimiser of ours then relaxed on r²SCAN's forces the forms that might be lowest, and the forms and saddles of the lowest routes, aiming at 0.03 eV/Å, on 4 k-points and with a Gaussian smearing of 0.25 eV. Those runs had no spin. Each relaxed hop was traced from end to end, in steps that move no atom by more than about 1 Å, so a short one may have no points but its ends and its top. No frequencies were calculated. Each energy is a single point on 28 k-points, with a search for lower electronic states, extrapolated from a smearing of 0.15 eV. There the program solves a few k-points and interpolates to the rest, and the search's trials take a coarser mesh. The other methods are such single points on r²SCAN's deciding structures, on 28 k-points, scaled to their own volume of NiSi2: PBEsol (360 eV, lengths × 1.0007) and RPBE (360 eV, lengths × 1.0174). Lengths, charges and moments are r²SCAN's. A route is a chain of hops that carries the defect on without end, at least partly along the named direction, and its migration barrier is its highest point over that defect's lowest form. Forms with Si on the other element's site, beside an extra atom of that, were sought too, and a barrier counts from one if it's lowest. Hops to them weren't sought systematically, though any that turned up count, and that atom wasn't followed away. The clean boundary has the crystal's composition, and a strongly bound defect may mean that a real one doesn't. Each migration barrier counts from the lowest state in its own cell, so where the boundary binds the mover it can have a higher one than the crystal and still carry more.", "known_errors": "In random cases without a gap, a second search, twice as hard and on another potential, changed the easiest direction's value by 0.03 eV on average (2% of the mean value), and by over 0.1 eV in 4 of 32, and the other direction's by 0.02 eV on average (1% of the mean value), and by over 0.1 eV in 3 of 32. In tests, mostly of metals' grain boundaries, a new search in a cell of about twice the area changed the easiest direction's value by 0.15 eV on average (8% of the mean value), and by over 0.1 eV in 7 of 12, and the other direction's by 0.13 eV on average (6% of the mean value), and by over 0.1 eV in 3 of 11. One ordered boundary or interface at 0 K isn't a real one, which is more disordered and has many routes. ", "lab_check": "Too few measurements could be compared to pass or fail our migration barriers in conducting compounds. The mean error of r²SCAN was 1.56 eV for 3 loosely measured activation energies of guests in films of TiN (205% of their size, with all of ours too high). Such measurements disagree widely, and a film may have open gaps between its grains.", "clean_boundary": {"method": "r²SCAN", "crystal": "fluorite", "sigma": 5, "disorientation_deg": 36.87, "energy_J_m2": 0.841, "excess_volume_A": 0.36, "roomiest_hole_radius_A": 2.58, "roomiest_hole_radius_in_the_bulk_A": 2.33, "repeat_in_coincidence_cells": 1, "found_by": "A search of 4,698 trials on interatomic potentials, ranked by the learned PET-MAD, varied the grains' slide, the boundary's number of atoms and its repeat, at the crystal's composition. r²SCAN relaxed the lowest candidates, and this is the lowest of those that ended soundly, or the simplest that ties with it."}, "doubts": ["Some of these results are doubtful; see the notes after them."], "in_the_perfect_crystal": [{"defect": "the Si interstitial", "searched": {"PET-MAD": {"starts": 88, "forms": 2, "paths": 111}, "r²SCAN": {"forms": 4, "paths": 1, "further_tops_looked_at": 5}}, "forms": [{"form": "A", "antisites": ["Si on Ni"], "atoms_between_sites": ["Ni"], "Si_atom_farthest_off_a_site": {"neighbours_A": {"Si": [2.44, 2.44, 2.44, 2.44, 2.44, 2.44, 2.44, 2.44]}, "next_atom_beyond_those_A": 3.85, "Voronoi_volume_A3": 12.6, "from_the_nearest_Si_site_A": 2.33, "Bader_charge_e": 0.23}, "host_atoms_well_off_their_sites": 2, "over_the_lowest_form_eV": {"r²SCAN": 0.0}}, {"form": "B", "antisites": ["Si on Ni"], "atoms_between_sites": ["Ni"], "Si_atom_farthest_off_a_site": {"neighbours_A": {"Si": [2.41, 2.41, 2.41, 2.41, 2.44, 2.44, 2.45, 2.45]}, "next_atom_beyond_those_A": 3.2, "Voronoi_volume_A3": 12.3, "from_the_nearest_Si_site_A": 2.24, "Bader_charge_e": 0.25}, "host_atoms_well_off_their_sites": 2, "over_the_lowest_form_eV": {"r²SCAN": 0.02}}, {"form": "C", "antisites": ["Si on Ni"], "atoms_between_sites": ["Ni"], "Si_atom_farthest_off_a_site": {"neighbours_A": {"Ni": [2.08], "Si": [2.34, 2.34, 2.34, 2.34]}, "next_atom_beyond_those_A": 2.89, "Voronoi_volume_A3": 13.5, "from_the_nearest_Si_site_A": 2.09, "Bader_charge_e": 0.89}, "host_atoms_well_off_their_sites": 2, "over_the_lowest_form_eV": {"r²SCAN": 0.29}}, {"form": "D", "atoms_between_sites": ["Si"], "Si_atom_farthest_off_a_site": {"neighbours_A": {"Si": [2.24, 2.41, 2.42, 2.42, 2.58, 2.58, 2.59, 2.7], "Ni": [2.46, 2.46, 2.46]}, "next_atom_beyond_those_A": 3.11, "Voronoi_volume_A3": 11.0, "from_the_nearest_Si_site_A": 1.86, "Bader_charge_e": 0.27}, "host_atoms_well_off_their_sites": 1, "over_the_lowest_form_eV": {"r²SCAN": 0.61}}], "main_hops": [{"hop": 1, "between_forms": ["D", "D"], "atoms_that_move_A": [["Si", 2.73], ["Si", 2.58]], "Si_at_the_top": {"neighbours_A": {"Si": [2.21, 2.32, 2.32, 2.48], "Ni": [2.27, 2.43, 2.43]}, "next_atom_beyond_those_A": 2.85, "Voronoi_volume_A3": 12.5}, "top_over_its_two_ends_eV": {"r²SCAN": [0.53, 0.53]}, "top_over_the_lowest_form_eV": {"r²SCAN": 1.14}}], "lowest_route_in_any_direction": {"hops_in_a_repeat": 1, "repeat_A": 3.8, "highest_hop": 1, "migration_barrier_eV": {"r²SCAN": 1.14, "PBEsol": 0.95, "RPBE": 0.88}}}], "at_the_boundary": [{"defect": "the Si interstitial", "searched": {"PET-MAD": {"starts": 330, "forms": 39, "paths": 469}, "r²SCAN": {"forms": 14, "paths": 16, "further_tops_looked_at": 31}}, "forms": [{"form": "A", "antisites": ["Si on Ni"], "atoms_between_sites": ["Ni"], "Si_atom_farthest_off_a_site": {"height_A": 0.34, "neighbours_A": {"Ni": [2.19, 2.29, 2.33, 2.35], "Si": [2.41, 2.5, 2.59, 2.69, 2.91]}, "next_atom_beyond_those_A": 3.33, "Voronoi_volume_A3": 12.9, "from_the_nearest_Si_site_A": 2.13, "Bader_charge_e": 0.42}, "host_atoms_well_off_their_sites": 2, "over_the_lowest_form_eV": {"r²SCAN": 0.0}}, {"form": "B", "antisites": ["Ni on Si", "Si on Ni"], "atoms_between_sites": ["Si", "Si"], "Si_atom_farthest_off_a_site": {"height_A": 0.34, "neighbours_A": {"Ni": [2.28, 2.29, 2.31, 2.53], "Si": [2.39, 2.71, 2.72]}, "next_atom_beyond_those_A": 3.07, "Voronoi_volume_A3": 14.7, "from_the_nearest_Si_site_A": 1.98, "Bader_charge_e": 0.43}, "host_atoms_well_off_their_sites": 4, "over_the_lowest_form_eV": {"r²SCAN": 0.55}}, {"form": "C", "atoms_between_sites": ["Ni", "Si", "Si", "Si"], "Si_atom_farthest_off_a_site": {"height_A": 0.49, "neighbours_A": {"Ni": [2.26, 2.32, 2.33, 2.42], "Si": [2.58, 2.6]}, "next_atom_beyond_those_A": 2.86, "Voronoi_volume_A3": 14.9, "from_the_nearest_Si_site_A": 1.54, "Bader_charge_e": 0.36}, "host_atoms_well_off_their_sites": 4, "over_the_lowest_form_eV": {"r²SCAN": 0.69}}, {"form": "D", "atoms_between_sites": ["Ni", "Si", "Si"], "Si_atom_farthest_off_a_site": {"height_A": 0.4, "neighbours_A": {"Ni": [2.25, 2.42, 2.53], "Si": [2.36, 2.47, 2.47, 2.77]}, "next_atom_beyond_those_A": 3.03, "Voronoi_volume_A3": 15.2, "from_the_nearest_Si_site_A": 1.76}, "host_atoms_well_off_their_sites": 3, "over_the_lowest_form_eV": {"r²SCAN": 0.77}}, {"form": "E", "atoms_between_sites": ["Si", "Si"], "Si_atom_farthest_off_a_site": {"height_A": 0.52, "neighbours_A": {"Ni": [2.26, 2.34], "Si": [2.32, 2.45, 2.45, 2.5, 2.53]}, "next_atom_beyond_those_A": 3.39, "Voronoi_volume_A3": 15.0, "from_the_nearest_Si_site_A": 1.53, "Bader_charge_e": 0.03}, "host_atoms_well_off_their_sites": 2, "over_the_lowest_form_eV": {"r²SCAN": 0.81}}, {"form": "F", "atoms_between_sites": ["Si"], "Si_atom_farthest_off_a_site": {"height_A": 0.91, "neighbours_A": {"Ni": [2.3, 2.44], "Si": [2.35, 2.41, 2.42]}, "next_atom_beyond_those_A": 2.69, "Voronoi_volume_A3": 14.1, "from_the_nearest_Si_site_A": 2.11, "Bader_charge_e": 0.14}, "host_atoms_well_off_their_sites": 1, "over_the_lowest_form_eV": {"r²SCAN": 0.89}}, {"form": "G", "atoms_between_sites": ["Ni", "Si", "Si"], "Si_atom_farthest_off_a_site": {"height_A": 1.29, "neighbours_A": {"Ni": [2.19], "Si": [2.29, 2.3, 2.4]}, "next_atom_beyond_those_A": 2.81, "Voronoi_volume_A3": 15.3, "from_the_nearest_Si_site_A": 1.87, "Bader_charge_e": 0.56}, "host_atoms_well_off_their_sites": 2, "over_the_lowest_form_eV": {"r²SCAN": 0.94}}, {"form": "H", "atoms_between_sites": ["Si", "Si"], "Si_atom_farthest_off_a_site": {"height_A": 0.48, "neighbours_A": {"Ni": [2.15, 2.71], "Si": [2.29, 2.32, 2.35, 2.46, 2.46]}, "next_atom_beyond_those_A": 3.26, "Voronoi_volume_A3": 13.8, "from_the_nearest_Si_site_A": 1.44, "Bader_charge_e": 0.0}, "host_atoms_well_off_their_sites": 2, "over_the_lowest_form_eV": {"r²SCAN": 0.94}}, {"form": "I", "atoms_between_sites": ["Si"], "Si_atom_farthest_off_a_site": {"height_A": 0.71, "neighbours_A": {"Ni": [2.33, 2.42, 2.7], "Si": [2.45, 2.46, 2.48, 2.64, 2.73, 2.92]}, "next_atom_beyond_those_A": 3.14, "Voronoi_volume_A3": 14.1, "from_the_nearest_Si_site_A": 2.19, "Bader_charge_e": 0.2}, "host_atoms_well_off_their_sites": 1, "over_the_lowest_form_eV": {"r²SCAN": 1.03}}, {"form": "J", "atoms_between_sites": ["Si"], "Si_atom_farthest_off_a_site": {"height_A": 0.55, "neighbours_A": {"Ni": [2.29, 2.39, 2.49], "Si": [2.42, 2.45, 2.56, 2.56, 2.65]}, "next_atom_beyond_those_A": 3.09, "Voronoi_volume_A3": 14.2, "from_the_nearest_Si_site_A": 2.08, "Bader_charge_e": 0.27}, "host_atoms_well_off_their_sites": 1, "over_the_lowest_form_eV": {"r²SCAN": 1.04}}, {"form": "K", "atoms_between_sites": ["Ni", "Si"], "Si_atom_farthest_off_a_site": {"height_A": 0.56, "neighbours_A": {"Ni": [2.27, 2.4, 2.43], "Si": [2.42, 2.44, 2.54, 2.6, 2.7, 2.99]}, "next_atom_beyond_those_A": 3.34, "Voronoi_volume_A3": 14.1, "from_the_nearest_Si_site_A": 2.11, "Bader_charge_e": 0.3}, "host_atoms_well_off_their_sites": 2, "over_the_lowest_form_eV": {"r²SCAN": 1.1}}], "main_hops": [{"hop": 1, "between_forms": ["F", "I"], "atoms_that_move_A": [["Si", 0.47]], "Si_at_the_top": {"height_A": 0.71, "neighbours_A": {"Ni": [2.33, 2.42, 2.7], "Si": [2.45, 2.46, 2.48, 2.64, 2.73, 2.92]}, "next_atom_beyond_those_A": 3.14, "Voronoi_volume_A3": 14.1, "Bader_charge_e": 0.2}, "top": "Its higher end, as no barrier was found between the two.", "top_over_its_two_ends_eV": {"r²SCAN": [0.14, 0.0]}, "top_over_the_lowest_form_eV": {"r²SCAN": 1.03}}, {"hop": 2, "between_forms": ["F", "G"], "atoms_that_move_A": [["Si", 1.02]], "Si_at_the_top": {"height_A": 1.13, "neighbours_A": {"Ni": [2.22], "Si": [2.28, 2.41, 2.48, 2.71, 2.77]}, "next_atom_beyond_those_A": 2.9, "Voronoi_volume_A3": 14.8, "Bader_charge_e": 0.29}, "top_over_its_two_ends_eV": {"r²SCAN": [0.15, 0.1]}, "top_over_the_lowest_form_eV": {"r²SCAN": 1.04}}, {"hop": 3, "between_forms": ["G", "E"], "atoms_that_move_A": [["Si", 1.59], ["Si", 1.08], ["Ni", 0.85]], "Si_at_the_top": {"height_A": 0.69, "neighbours_A": {"Ni": [2.29, 2.33], "Si": [2.38, 2.42, 2.43, 2.44, 2.7]}, "next_atom_beyond_those_A": 3.21, "Voronoi_volume_A3": 14.7, "Bader_charge_e": 0.07}, "top_over_its_two_ends_eV": {"r²SCAN": [0.15, 0.28]}, "top_over_the_lowest_form_eV": {"r²SCAN": 1.09}}, {"hop": 4, "between_forms": ["E", "J"], "atoms_that_move_A": [["Si", 0.85]], "Si_at_the_top": {"height_A": 0.14, "neighbours_A": {"Ni": [2.21], "Si": [2.29, 2.34, 2.47]}, "next_atom_beyond_those_A": 2.79, "Voronoi_volume_A3": 16.4, "Bader_charge_e": 0.05}, "top_over_its_two_ends_eV": {"r²SCAN": [0.33, 0.1]}, "top_over_the_lowest_form_eV": {"r²SCAN": 1.14}}, {"hop": 5, "between_forms": ["E", "I"], "atoms_that_move_A": [["Si", 1.3], ["Si", 1.13]], "Si_at_the_top": {"height_A": 0.13, "neighbours_A": {"Ni": [2.21], "Si": [2.27, 2.38, 2.46]}, "next_atom_beyond_those_A": 2.74, "Voronoi_volume_A3": 15.5, "Bader_charge_e": -0.04}, "top_over_its_two_ends_eV": {"r²SCAN": [0.37, 0.15]}, "top_over_the_lowest_form_eV": {"r²SCAN": 1.19}}, {"hop": 6, "between_forms": ["A", "H"], "atoms_that_move_A": [["Si", 1.72], ["Ni", 1.68], ["Si", 1.25]], "Si_at_the_top": {"height_A": 0.51, "neighbours_A": {"Ni": [2.28, 2.37, 2.44, 2.59], "Si": [2.35, 2.4, 2.54, 2.69, 2.89]}, "next_atom_beyond_those_A": 3.02, "Voronoi_volume_A3": 12.8, "Bader_charge_e": 0.17}, "top_over_its_two_ends_eV": {"r²SCAN": [1.32, 0.37]}, "top_over_the_lowest_form_eV": {"r²SCAN": 1.32}}, {"hop": 7, "between_forms": ["A", "D"], "atoms_that_move_A": [["Si", 2.27]], "Si_at_the_top": {"height_A": 0.35, "neighbours_A": {"Ni": [2.21, 2.47], "Si": [2.35, 2.36, 2.4]}, "next_atom_beyond_those_A": 2.9, "Voronoi_volume_A3": 15.8, "Bader_charge_e": 0.23}, "top_over_its_two_ends_eV": {"r²SCAN": [1.34, 0.57]}, "top_over_the_lowest_form_eV": {"r²SCAN": 1.34}}, {"hop": 8, "between_forms": ["H", "K"], "atoms_that_move_A": [["Si", 1.84], ["Si", 1.74], ["Ni", 1.49]], "Si_at_the_top": {"height_A": 0.7, "neighbours_A": {"Ni": [2.37, 2.41], "Si": [2.39, 2.4, 2.57, 2.58]}, "next_atom_beyond_those_A": 3.0, "Voronoi_volume_A3": 15.6, "Bader_charge_e": 0.14}, "top_over_its_two_ends_eV": {"r²SCAN": [0.63, 0.48]}, "top_over_the_lowest_form_eV": {"r²SCAN": 1.58}}], "lowest_route_along_[001]": {"hops_in_a_repeat": 4, "repeat_A": {"[001]": 5.39, "[1-30]": 0.0}, "highest_hop": 5, "migration_barrier_eV": {"r²SCAN": 1.19, "PBEsol": 0.91, "RPBE": 1.0}}, "lowest_route_along_[1-30]": {"hops_in_a_repeat": 7, "repeat_A": {"[001]": 5.39, "[1-30]": 8.52}, "highest_hop": 8, "migration_barrier_eV": {"r²SCAN": 1.58, "PBEsol": 1.28, "RPBE": 1.27}}}], "result": {"in the perfect crystal": {"migration_barrier_eV": {"r²SCAN": 1.14, "PBEsol": 0.95, "RPBE": 0.88}}, "along [001]": {"migration_barrier_eV": {"r²SCAN": 1.19, "PBEsol": 0.91, "RPBE": 1.0}}, "along [1-30]": {"migration_barrier_eV": {"r²SCAN": 1.58, "PBEsol": 1.28, "RPBE": 1.27}}, "segregation_energy_eV_negative_if_bound": {"r²SCAN": -3.39, "PBEsol": -3.06, "RPBE": -2.87}, "easiest_top_over_the_lowest_state_in_the_perfect_crystal_eV": {"r²SCAN": -2.2, "PBEsol": -2.15, "RPBE": -1.87}, "easiest_direction_less_the_perfect_crystal_eV": {"r²SCAN": 0.05, "PBEsol": -0.03, "RPBE": 0.12}, "agreement": "In RPBE the migration barrier is higher along the boundary. In r²SCAN and PBEsol the difference is within 0.05 eV of zero. They span 0.15 eV, or 125% of the largest.", "with_the_segregation_energy_counted": {"about": "That difference plus the segregation energy is the change in the activation energy of the flux that this defect carries, while it's dilute and in equilibrium with the perfect crystal. A strongly bound one soon fills its sites, and then gains less. Another defect may carry more.", "easiest_direction_less_the_perfect_crystal_eV": {"r²SCAN": -3.34, "PBEsol": -3.1, "RPBE": -2.75}, "agreement": "The methods agree on the sign. In r²SCAN, PBEsol and RPBE that flux has a lower activation energy along the boundary. They span 0.59 eV, or 18% of the largest."}, "log10_rates": {"about": "The common logarithm of (kT/h) exp(−E/kT), per second, with that migration barrier as E. The prefactor is assumed, and entropies and correlation are left out, so it may be off by a few powers of ten. It's for a defect that is already there.", "at_100_C": {"easiest direction": {"r²SCAN": -3.2, "PBEsol": 0.6, "RPBE": -0.6, "spread": 3.8}, "perfect crystal": {"r²SCAN": -2.5, "PBEsol": 0.1, "RPBE": 1.0, "spread": 3.5}}, "at_400_C": {"easiest direction": {"r²SCAN": 4.2, "PBEsol": 6.3, "RPBE": 5.7, "spread": 2.1}, "perfect crystal": {"r²SCAN": 4.6, "PBEsol": 6.0, "RPBE": 6.6, "spread": 2.0}}}}, "structures": {"of": "the Si interstitial, at the boundary, relaxed in r²SCAN", "cell_A": [[5.3861, 8.5162, 0.0], [-5.3861, 8.5162, 0.0], [0.0, 0.0, 24.5604]], "boundary_at_z_A": 12.28, "symbols": "Ni Ni Ni Ni Ni Ni Ni Ni Ni Ni Si Si Si Si Si Si Si Si Si Si Si Si Si Si Si Si Ni Ni Ni Ni Ni Ni Ni Ni Ni Ni Ni Ni Ni Ni Ni Ni Ni Ni Ni Ni Ni Ni Ni Ni Ni Ni Ni Ni Ni Ni Ni Ni Ni Ni Ni Ni Ni Ni Ni Ni Ni Ni Ni Ni Ni Ni Si Si Si Si Si Si Si Si Si Si Si Si Si Si Si Si Si Si Si Si Si Si Si Si Si Si Si Si Si Si Si Si Si Si Si Si Si Si Si Si Si Si Si Si Si Si Si Si Si Si Si Si Si Si Si Si Si Si Si Si Si Si Si Si Si Si Si Si Si Si Si Si Si Si Si Si Si Si Si Si Si Si Si Si Si Si Si Si Si Si Si Si Si Si Si Si Si", "lowest_form_A": [[2.83, 5.17, 0.98], [0.07, 2.16, 1.95], [5.24, 6.17, 22.59], [2.83, 0.36, 23.68], [1.24, 7.05, 24.38], [2.83, 13.69, 0.98], [0.07, 10.68, 1.95], [5.24, 14.68, 22.59], [2.83, 8.87, 23.68], [1.24, 15.56, 24.38], [1.49, 0.48, 1.1], [3.96, 0.62, 1.16], [1.39, 1.93, 22.72], [4.0, 2.03, 22.74], [3.91, 4.52, 23.6], [1.41, 4.79, 23.68], [4.14, 7.03, 24.36], [0.13, 2.95, 24.47], [1.49, 9.0, 1.1], [3.96, 9.14, 1.16], [1.39, 10.44, 22.72], [4.0, 10.54, 22.74], [3.91, 13.04, 23.6], [1.41, 13.3, 23.68], [4.14, 15.54, 24.36], [0.13, 11.46, 24.47], [2.77, 8.32, 3.01], [0.07, 5.72, 3.64], [2.75, 3.22, 4.49], [0.06, 0.64, 5.42], [2.73, 6.58, 6.24], [0.05, 4.02, 6.99], [2.78, 1.45, 7.88], [0.01, 7.38, 8.74], [2.74, 4.83, 9.52], [0.12, 2.35, 10.3], [2.62, 8.12, 11.35], [5.42, 0.81, 13.02], [2.62, 3.32, 13.21], [5.35, 6.37, 14.24], [2.68, 0.21, 15.32], [5.34, 2.84, 16.0], [2.65, 5.29, 16.78], [5.32, 7.85, 17.75], [2.65, 1.94, 18.56], [5.33, 4.49, 19.32], [2.6, 7.07, 20.21], [5.36, 1.12, 21.06], [2.62, 3.7, 21.84], [2.76, 16.84, 3.02], [0.07, 14.24, 3.65], [2.76, 11.73, 4.5], [0.08, 9.14, 5.41], [2.74, 15.08, 6.24], [0.05, 12.53, 7.0], [2.73, 9.97, 7.94], [0.02, 15.92, 8.71], [2.71, 13.35, 9.58], [0.04, 10.81, 10.46], [2.58, 16.82, 11.35], [4.07, 10.01, 12.08], [2.67, 11.93, 13.32], [5.37, 14.65, 14.32], [2.64, 8.72, 15.32], [5.35, 11.2, 15.98], [2.65, 13.82, 16.8], [5.33, 16.4, 17.73], [2.65, 10.46, 18.55], [5.33, 13.0, 19.27], [2.61, 15.59, 20.22], [5.36, 9.64, 21.06], [2.62, 12.22, 21.84], [1.43, 6.64, 2.02], [4.08, 6.67, 2.14], [4.09, 3.99, 2.62], [1.46, 4.0, 2.62], [1.4, 1.5, 3.69], [4.12, 1.52, 3.7], [1.38, 7.43, 4.56], [4.12, 7.44, 4.61], [1.4, 4.88, 5.31], [4.09, 4.89, 5.32], [4.09, 2.33, 6.18], [1.43, 2.33, 6.18], [4.07, 8.3, 7.09], [1.39, 8.27, 7.1], [4.09, 5.7, 7.87], [1.37, 5.7, 7.88], [1.41, 3.16, 8.67], [4.11, 3.16, 8.72], [1.36, 0.6, 9.54], [4.06, 0.57, 9.62], [4.01, 6.59, 10.38], [1.36, 6.51, 10.44], [1.42, 3.99, 11.29], [3.94, 4.0, 11.32], [1.06, 1.44, 12.14], [5.34, 5.69, 12.18], [3.88, 8.02, 13.38], [1.48, 7.69, 13.47], [4.02, 1.89, 14.42], [1.37, 1.84, 14.44], [1.35, 4.41, 14.97], [3.97, 4.52, 14.91], [4.01, 7.02, 16.0], [1.28, 7.0, 16.01], [4.04, 1.1, 16.9], [1.29, 1.02, 16.94], [3.98, 3.64, 17.65], [1.31, 3.61, 17.61], [1.3, 6.19, 18.49], [3.95, 6.17, 18.51], [1.29, 0.24, 19.41], [3.99, 0.24, 19.41], [1.28, 2.82, 20.2], [4.0, 2.82, 20.21], [3.95, 5.36, 20.98], [1.26, 5.35, 21.0], [3.98, 7.94, 21.88], [1.32, 7.9, 22.09], [1.42, 15.16, 2.03], [4.08, 15.19, 2.13], [4.08, 12.51, 2.63], [1.46, 12.52, 2.63], [1.4, 10.02, 3.68], [4.12, 10.03, 3.7], [1.38, 15.94, 4.58], [4.13, 15.95, 4.61], [1.41, 13.39, 5.32], [4.1, 13.4, 5.3], [4.07, 10.84, 6.21], [1.42, 10.85, 6.2], [4.1, 16.78, 7.06], [1.4, 16.79, 7.07], [4.07, 14.19, 7.9], [1.38, 14.21, 7.89], [1.36, 11.68, 8.74], [4.08, 11.69, 8.71], [1.36, 9.07, 9.61], [4.06, 9.13, 9.74], [3.99, 15.12, 10.46], [1.37, 15.1, 10.42], [1.46, 12.55, 11.36], [3.97, 12.29, 11.37], [1.76, 10.21, 11.96], [5.28, 14.09, 12.2], [3.91, 16.25, 13.48], [1.5, 16.4, 13.46], [3.98, 10.36, 14.33], [1.34, 10.42, 14.44], [1.34, 13.04, 14.93], [3.98, 12.94, 15.01], [4.04, 15.5, 16.0], [1.29, 15.53, 16.02], [4.01, 9.56, 16.9], [1.27, 9.6, 16.9], [3.99, 12.13, 17.6], [1.31, 12.16, 17.66], [1.31, 14.68, 18.52], [3.96, 14.71, 18.51], [1.29, 8.76, 19.4], [3.98, 8.75, 19.4], [1.29, 11.34, 20.2], [4.0, 11.34, 20.2], [3.96, 13.87, 20.97], [1.26, 13.87, 21.02], [3.98, 16.46, 21.89], [1.32, 16.42, 22.09], [3.73, 1.68, 11.94]], "top_of_the_easiest_route_A": [[2.83, 5.17, 0.98], [0.07, 2.16, 1.95], [5.24, 6.17, 22.59], [2.83, 0.36, 23.68], [1.24, 7.05, 24.38], [2.83, 13.69, 0.98], [0.07, 10.68, 1.95], [5.24, 14.68, 22.59], [2.83, 8.87, 23.68], [1.24, 15.56, 24.38], [1.49, 0.48, 1.1], [3.96, 0.62, 1.16], [1.39, 1.93, 22.72], [4.0, 2.03, 22.74], [3.91, 4.52, 23.6], [1.41, 4.79, 23.68], [4.14, 7.03, 24.36], [0.13, 2.95, 24.47], [1.49, 9.0, 1.1], [3.96, 9.14, 1.16], [1.39, 10.44, 22.72], [4.0, 10.54, 22.74], [3.91, 13.04, 23.6], [1.41, 13.3, 23.68], [4.14, 15.54, 24.36], [0.13, 11.46, 24.47], [2.78, 8.29, 3.02], [0.09, 5.69, 3.65], [2.77, 3.17, 4.48], [0.11, 0.56, 5.43], [2.77, 6.5, 6.24], [0.1, 3.95, 6.99], [2.8, 1.36, 7.89], [0.06, 7.3, 8.75], [2.84, 4.7, 9.54], [0.12, 2.27, 10.34], [2.64, 7.91, 11.48], [4.27, 1.48, 12.12], [2.77, 3.82, 13.32], [5.32, 6.37, 14.28], [2.59, 0.34, 15.26], [5.31, 2.81, 15.97], [2.62, 5.37, 16.82], [5.3, 7.95, 17.73], [2.61, 1.99, 18.54], [5.31, 4.53, 19.28], [2.58, 7.12, 20.22], [5.35, 1.14, 21.05], [2.61, 3.71, 21.84], [2.78, 16.81, 3.01], [0.09, 14.21, 3.63], [2.79, 11.68, 4.5], [0.1, 9.09, 5.42], [2.76, 15.02, 6.24], [0.09, 12.47, 6.95], [2.82, 9.87, 7.92], [0.06, 15.83, 8.78], [2.78, 13.29, 9.51], [0.21, 10.73, 10.25], [2.61, 16.72, 11.36], [3.94, 9.97, 12.06], [2.5, 11.95, 13.25], [5.28, 14.91, 14.23], [2.62, 8.78, 15.3], [5.32, 11.38, 15.89], [2.6, 13.9, 16.76], [5.28, 16.44, 17.71], [2.64, 10.52, 18.54], [5.3, 13.04, 19.27], [2.58, 15.62, 20.21], [5.35, 9.65, 21.06], [2.61, 12.23, 21.84], [1.43, 6.64, 2.03], [4.1, 6.65, 2.13], [4.09, 3.98, 2.62], [1.47, 3.98, 2.63], [1.41, 1.46, 3.68], [4.15, 1.47, 3.71], [1.41, 7.38, 4.58], [4.14, 7.39, 4.61], [1.43, 4.82, 5.3], [4.12, 4.83, 5.29], [4.1, 2.26, 6.18], [1.47, 2.26, 6.19], [4.14, 8.19, 7.1], [1.43, 8.2, 7.09], [4.13, 5.61, 7.86], [1.43, 5.61, 7.9], [1.45, 3.06, 8.7], [4.18, 3.05, 8.66], [1.43, 0.54, 9.6], [4.08, 0.56, 9.77], [4.11, 6.41, 10.41], [1.4, 6.36, 10.4], [1.51, 3.87, 11.32], [4.14, 3.73, 11.34], [0.87, 1.23, 12.18], [3.99, 8.19, 13.49], [1.42, 7.9, 13.5], [3.95, 2.0, 14.27], [1.42, 2.13, 14.27], [1.27, 4.63, 14.98], [4.0, 4.57, 15.12], [3.98, 7.1, 16.04], [1.24, 7.06, 16.0], [3.97, 1.14, 16.86], [1.23, 1.16, 16.86], [3.95, 3.67, 17.64], [1.27, 3.68, 17.6], [1.27, 6.24, 18.51], [3.94, 6.25, 18.52], [1.27, 0.28, 19.39], [3.96, 0.28, 19.39], [1.26, 2.85, 20.2], [3.98, 2.85, 20.2], [3.94, 5.38, 20.98], [1.25, 5.37, 21.0], [3.97, 7.96, 21.88], [1.3, 7.92, 22.09], [1.43, 15.16, 2.02], [4.1, 15.16, 2.13], [4.09, 12.49, 2.62], [1.48, 12.49, 2.63], [1.41, 9.98, 3.68], [4.15, 9.98, 3.71], [1.42, 15.89, 4.57], [4.14, 15.91, 4.61], [1.44, 13.34, 5.29], [4.13, 13.34, 5.32], [4.12, 10.77, 6.2], [1.47, 10.77, 6.18], [4.13, 16.72, 7.09], [1.43, 16.71, 7.1], [4.14, 14.13, 7.87], [1.41, 14.14, 7.88], [1.46, 11.6, 8.61], [4.15, 11.61, 8.7], [1.47, 8.93, 9.6], [4.06, 9.02, 9.8], [4.0, 15.07, 10.43], [1.45, 14.99, 10.44], [1.55, 12.29, 11.14], [4.01, 12.25, 11.36], [1.37, 9.91, 12.03], [5.27, 14.07, 12.18], [3.89, 16.61, 13.37], [1.49, 16.36, 13.44], [3.91, 10.53, 14.31], [1.26, 10.41, 14.39], [1.29, 13.03, 15.0], [3.91, 13.11, 14.91], [3.95, 15.63, 15.96], [1.26, 15.64, 16.02], [4.0, 9.68, 16.86], [1.25, 9.63, 16.92], [3.96, 12.22, 17.58], [1.29, 12.2, 17.63], [1.28, 14.76, 18.5], [3.93, 14.75, 18.49], [1.27, 8.8, 19.38], [3.96, 8.8, 19.41], [1.27, 11.37, 20.2], [3.99, 11.36, 20.21], [3.94, 13.89, 20.97], [1.26, 13.89, 21.0], [3.98, 16.47, 21.88], [1.31, 16.43, 22.09], [3.63, 5.87, 12.74], [6.02, 5.42, 12.41]]}, "notes_on_the_results": {"doubts": ["For the Si interstitial, at the boundary: its lowest form has an atom on another element's site, and might come apart.", "For the Si interstitial, at the boundary: its route along [1-30] passes a form with an atom on another element's site, and such routes weren't sought systematically.", "For the Si interstitial, in the perfect crystal: its lowest form has an atom on another element's site, and might come apart."]}, "run_times": ["search for forms and paths on the learned potential PET-MAD (169 atoms): 4,852 s on 16 vCPUs (Intel Xeon).", "r²SCAN relaxations of forms, paths and saddles in the DFT code, 47 runs (97 to 169 atoms): 63 to 3,469 s each on 8 vCPUs (AMD EPYC, Intel Xeon).", "search for forms and paths on the learned potential PET-MAD, 15 runs (97 to 169 atoms): 2 to 2,822 s each on 8 vCPUs (AMD EPYC, Intel Xeon).", "r²SCAN single point, with a search for lower electronic states, in the DFT code, 20 runs (168 to 169 atoms): 29 to 42 s each on one H200.", "PBEsol stresses of the perfect crystal, for its lattice, in the DFT code (3 atoms): 6 s on 16 vCPUs (AMD EPYC).", "PBEsol single point, with a search for lower electronic states, in the DFT code, 4 runs (168 to 169 atoms): 17 to 24 s each on one H200.", "RPBE stresses of the perfect crystal, for its lattice, in the DFT code (3 atoms): 6 s on 16 vCPUs (AMD EPYC).", "RPBE single point, with a search for lower electronic states, in the DFT code, 4 runs (168 to 169 atoms): 17 to 18 s each on one H200.", "r²SCAN single point, with a search for lower electronic states, in the DFT code, 6 runs (96 to 97 atoms): 359 to 540 s each on 8 vCPUs (AMD EPYC).", "PBEsol single point, with a search for lower electronic states, in the DFT code, 4 runs (96 to 97 atoms): 170 to 212 s each on 8 vCPUs (AMD EPYC, Intel Xeon).", "RPBE single point, with a search for lower electronic states, in the DFT code, 4 runs (96 to 97 atoms): 197 to 238 s each on 8 vCPUs (AMD EPYC, Intel Xeon)."]}